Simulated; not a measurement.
{"series": "Single impacts of Cl at 25 eV on a rearranged form of bare β-Si₃N₄(0001), along the normal", "what_changes": "the aim", "about": "These values are gathered from the members' own records, and the series may have further members that aren't given here. A pair of members is compared in the methods that have both. The methods disagree on it if two put it in opposite orders, each by more than any stated margin, and it's otherwise too close to tell if one is within that margin. Signs are counted likewise. A percentage is null where the mean size is within the margin. Agreement between methods doesn't show that they're right.", "quantities": [{"quantity": "the share of its energy that the projectile takes away, in %", "methods_and_checks": ["Each value is from one trajectory of a neutral atom into a slab at rest, by Born–Oppenheimer dynamics in VASP in the functional that is named. It hasn't been checked against measurements. The periodic cells are small, which can change what leaves and the damage. Such cells were tested against much larger ones with Ar, on a learned potential. Where either cell lost an atom off its top, both lost as many in about 70%. The counts of broken bonds differed by 28% of their mean. Bonds are judged by distance."], "members": [{"member": "a point 0.1 Å from the highest Si atom", "note": "In r²SCAN: The Cl stays, and once relaxed lies 1.0 Å above the host's top, bonded to 1 Si (2.00 Å). Nothing leaves within 304 fs. Once relaxed, atoms of the slab that have moved by over 1 Å: 1 Si and 1 N (the deepest began 0.7 Å beneath the host's top). The furthest move is 2.80 Å. Bonds between its remaining atoms that are broken: 2 Si–N. New ones: 1 Si–N (1.86 Å).", "r²SCAN": 0.0, "PBEsol": 0.0, "RPBE": 0.0}, {"member": "point 1 of an evenly scattered sequence", "note": "In r²SCAN: The Cl stays, and once relaxed lies 1.4 Å above the host's top, bonded to 1 Si (2.12 Å). Nothing leaves within 638 fs. Once relaxed, the slab's remaining atoms are within 0.4 Å of their places, and no bond between them is broken or new. Its own record lists a doubt.", "r²SCAN": 0.0}]}, {"quantity": "the projectile's greatest depth beneath the host's highest atom, in Å", "methods_and_checks": ["Each value is from one trajectory of a neutral atom into a slab at rest, by Born–Oppenheimer dynamics in VASP in the functional that is named. It hasn't been checked against measurements."], "members": [{"member": "a point 0.1 Å from the highest Si atom", "r²SCAN": -0.64, "PBEsol": -0.62, "RPBE": -0.6}, {"member": "point 1 of an evenly scattered sequence", "note": "Its own record lists a doubt.", "r²SCAN": 0.71}]}, {"quantity": "the greatest kinetic energy of any of the slab's atoms, in eV", "methods_and_checks": ["Each value is from one trajectory of a neutral atom into a slab at rest, by Born–Oppenheimer dynamics in VASP in the functional that is named. It hasn't been checked against measurements."], "members": [{"member": "a point 0.1 Å from the highest Si atom", "r²SCAN": 13.82, "PBEsol": 14.77, "RPBE": 14.02}, {"member": "point 1 of an evenly scattered sequence", "note": "Its own record lists a doubt.", "r²SCAN": 9.02}]}, {"quantity": "the potential energy at the step with the greatest force on the projectile, in eV", "methods_and_checks": ["Single points in VASP on structures from one r²SCAN trajectory for each member, counted from the slab at rest and the projectile far away. All the methods share those structures, and what an impact leaves is partly chance, so their agreement doesn't make a jump between members a trend. No such energy has been checked against a measurement."], "members": [{"member": "a point 0.1 Å from the highest Si atom", "r²SCAN": 13.92, "r²SCAN+rVV10": 13.79, "PBEsol": 13.35, "RPBE": 14.59}, {"member": "point 1 of an evenly scattered sequence", "note": "Its own record lists a doubt.", "r²SCAN": 13.72, "r²SCAN+rVV10": 13.53, "PBEsol": 12.87, "RPBE": 14.37}], "agreement": {"margin": 0.2, "all methods": {"on_each_member's_sign": {"agree": 2, "disagree": 0}, "on_each_pair's_order": {"agree": 0, "disagree": 0, "too_close_to_tell": 1}}, "r²SCAN+rVV10 against r²SCAN": {"on_each_member's_sign": {"agree": 2, "disagree": 0}, "on_each_pair's_order": {"agree": 0, "disagree": 0, "too_close_to_tell": 1}, "mean_difference": -0.16, "mean_absolute_difference_as_percent_of_the_mean_size": 1.2, "mean_absolute_difference_in_changes_between_members_as_percent_of_their_mean_size": null}, "PBEsol against r²SCAN": {"on_each_member's_sign": {"agree": 2, "disagree": 0}, "on_each_pair's_order": {"agree": 0, "disagree": 0, "too_close_to_tell": 1}, "mean_difference": -0.71, "mean_absolute_difference_as_percent_of_the_mean_size": 5.1, "mean_absolute_difference_in_changes_between_members_as_percent_of_their_mean_size": null}, "RPBE against r²SCAN": {"on_each_member's_sign": {"agree": 2, "disagree": 0}, "on_each_pair's_order": {"agree": 0, "disagree": 0, "too_close_to_tell": 1}, "mean_difference": 0.66, "mean_absolute_difference_as_percent_of_the_mean_size": 4.8, "mean_absolute_difference_in_changes_between_members_as_percent_of_their_mean_size": null}}}, {"quantity": "the lasting energy of the relaxed slab and of all that left it, in eV", "methods_and_checks": ["Single points in VASP on structures from one r²SCAN trajectory for each member, counted from the slab at rest and the projectile far away. All the methods share those structures, and what an impact leaves is partly chance, so their agreement doesn't make a jump between members a trend. No such energy has been checked against a measurement. The periodic cells are small, which can change what leaves and the damage. Such cells were tested against much larger ones with Ar, on a learned potential. Where either cell lost an atom off its top, both lost as many in about 70%. The counts of broken bonds differed by 28% of their mean. Bonds are judged by distance."], "members": [{"member": "a point 0.1 Å from the highest Si atom", "r²SCAN": -1.12, "r²SCAN+rVV10": -1.18, "PBEsol": -0.79, "RPBE": -0.7}, {"member": "point 1 of an evenly scattered sequence", "note": "Its own record lists a doubt.", "r²SCAN": -1.7, "r²SCAN+rVV10": -1.81, "PBEsol": -1.88, "RPBE": -1.45}], "agreement": {"margin": 0.3, "all methods": {"on_each_member's_sign": {"agree": 2, "disagree": 0}, "on_each_pair's_order": {"agree": 1, "disagree": 0}}, "r²SCAN+rVV10 against r²SCAN": {"on_each_member's_sign": {"agree": 2, "disagree": 0}, "on_each_pair's_order": {"agree": 1, "disagree": 0}, "mean_difference": -0.085, "mean_absolute_difference_as_percent_of_the_mean_size": 6.0, "mean_absolute_difference_in_changes_between_members_as_percent_of_their_mean_size": 8.6}, "PBEsol against r²SCAN": {"on_each_member's_sign": {"agree": 2, "disagree": 0}, "on_each_pair's_order": {"agree": 1, "disagree": 0}, "mean_difference": 0.075, "mean_absolute_difference_as_percent_of_the_mean_size": 18.1, "mean_absolute_difference_in_changes_between_members_as_percent_of_their_mean_size": 87.9}, "RPBE against r²SCAN": {"on_each_member's_sign": {"agree": 2, "disagree": 0}, "on_each_pair's_order": {"agree": 1, "disagree": 0}, "mean_difference": 0.335, "mean_absolute_difference_as_percent_of_the_mean_size": 23.8, "mean_absolute_difference_in_changes_between_members_as_percent_of_their_mean_size": 29.3}}}]}